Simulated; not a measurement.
{"solid": "AlH3", "about": "A crystal that was tested as a rival to conductors in their atomic layer deposition. It may be unstable, or no solid at these temperatures. It was relaxed from 3 structures of databases, of which the lowest goes on, with no shaking. No other forms were searched, so this needn't be the lowest or the usual one.", "method": "Plane-wave PAW DFT, with no Hubbard U or spin–orbit coupling. rev-vdW-DF2 made the structures, and the other functionals are single points on those. Each energy had a search for lower electronic states, and is extrapolated to no smearing. optB88-vdW is close kin to rev-vdW-DF2, so their agreement shows little, and RPBE has no dispersion, which leaves layered and molecular crystals strained or unbound. Every functional's thermal terms come from rev-vdW-DF2's harmonic phonons (by phonopy), at a fixed volume, with no electronic, magnetic or configurational entropy. Melting, sublimation and other changes of phase are ignored.", "lab_check": "This sort of solid hasn't been checked against measurements here.", "formation_in_eV_an_atom": {"from": "solid Al and H₂ as an ideal gas at 1 bar", "static_energy": {"rev-vdW-DF2": -0.06, "r²SCAN+rVV10": -0.081, "optB88-vdW": -0.119, "RPBE": 0.063}, "agreement_on_that": "The methods do not agree on the sign, and range over 0.18 eV an atom, or 370% of their mean.", "enthalpy_at_298_K": {"rev-vdW-DF2": -0.034, "r²SCAN+rVV10": -0.054, "optB88-vdW": -0.092, "RPBE": 0.09}, "free_energy_at_200_°C": {"rev-vdW-DF2": 0.206, "r²SCAN+rVV10": 0.186, "optB88-vdW": 0.147, "RPBE": 0.33}, "free_energy_at_300_°C": {"rev-vdW-DF2": 0.259, "r²SCAN+rVV10": 0.239, "optB88-vdW": 0.2, "RPBE": 0.382}, "free_energy_at_400_°C": {"rev-vdW-DF2": 0.312, "r²SCAN+rVV10": 0.291, "optB88-vdW": 0.253, "RPBE": 0.435}}, "in_rev-vdW-DF2": {"space_group": "R-3c (167)", "volume_in_Å³_an_atom": 8.4, "shortest_distances_in_Å": {"Al–Al": 3.233, "Al–H": 1.721, "H–H": 2.425}, "structure": {"cell": {"a_Å": 4.704, "b_Å": 4.704, "c_Å": 4.704, "alpha": 56.274, "beta": 56.274, "gamma": 56.274}, "fractional_positions": "Al 0.0000 0.0000 0.0000; Al 0.5000 0.5000 0.5000; H 0.3831 0.7500 0.1169; H 0.1169 0.3831 0.7500; H 0.2500 0.8831 0.6169; H 0.8831 0.6169 0.2500; H 0.6169 0.2500 0.8831; H 0.7500 0.1169 0.3831"}, "other_forms": [{"space_group": "Cmcm (63)", "higher_by_eV_an_atom": 0.012}, {"space_group": "Fd-3m (227)", "higher_by_eV_an_atom": 0.024}], "phonons": {"atoms_in_the_supercell": 64, "highest_in_cm⁻¹_with_no_LO–TO_splitting": 1990, "zero_point_energy_in_eV_an_atom": 0.167, "entropy_at_298_K_in_J/K_a_mole_of_formula_units": 30.0}}, "Kohn–Sham_gap_in_eV_on_the_k-mesh,_which_can_miss_the_band_edges_or_a_crossing": {"rev-vdW-DF2": 2.37, "r²SCAN+rVV10": 2.94, "optB88-vdW": 2.47, "RPBE": 2.46}, "run_times": ["rev-vdW-DF2 relaxation of a crystal, 3 runs (8 to 24 atoms): 5 to 7 s each on 16 vCPUs (AMD EPYC).", "rev-vdW-DF2 single point, with a search for lower electronic states, 3 runs (8 to 24 atoms): 7 to 10 s each on 16 vCPUs (AMD EPYC).", "r²SCAN+rVV10 single point, with a search for lower electronic states (8 atoms): 7 s on 16 vCPUs (AMD EPYC).", "optB88-vdW single point, with a search for lower electronic states (8 atoms): 6 s on 16 vCPUs (AMD EPYC).", "RPBE single point, with a search for lower electronic states (8 atoms): 5 s on 16 vCPUs (AMD EPYC).", "rev-vdW-DF2 forces for phonopy's finite displacements, in the DFT code (64 atoms): 19 s on 16 vCPUs (AMD EPYC)."]}